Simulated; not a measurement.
{"material": "I4/mmm SrO₂(001) on Pmc2₁ AlGaN₂(010) [wurtzite (10-10)]", "family": "junctions of semiconductors and insulators", "design": {"substrate": "AlGaN2", "film": "SrO2", "fit": 1}, "method": "One abrupt interface between two stoichiometric slabs in vacuum, at 0 K, with the film strained to the substrate. Indices are on the axes of each space group's standard setting. Each crystal was relaxed beforehand in r²SCAN+rVV10 in VASP. The learned potential PET-MAD ranked its faces and endings, and with D3 chose the arrangement, and but for magnetic metals and some other magnets set the film's thinning and inner displacements and each slab's far face, which DFT holds as they are. r²SCAN+rVV10 in our DFT code (PAW, 480 eV, dipole correction) relaxed up to 6 Å on each side of the interface, and the same atoms of each slab alone, for up to three pairs of endings. The values are those of the pair with the highest work of separation less the cost of its two cuts, which is the potential's less what the bare slabs gain in DFT. Band edges are those of the unstrained bulk crystals in HSE06, plus any spin–orbit shift from r²SCAN in VASP, lined up by the atoms' potentials in each slab's middle, and followed to the interface along any field there.", "check_against_measurements": {"summary": "The valence offsets were compared with published measurements on 103 pairs, whatever face was measured, and the conduction offsets on 40, many of them derived from measured gaps. They were 0.91 and 0.93 eV off (root mean square). Half of the valence offsets were within 0.38 eV, but 19 missed by over 1 eV, and the worst by 3.9 eV. Sorted afterwards, those with a face that is said to be made neutral by a partly filled plane, or with a warning of a field, did no better than predicting no change, and those with a gap of over 6 eV were about 1.2 eV off. The work and the dipole are unchecked. About a fifth of the library was added after this comparison: most of its magnets, ordered alloys and semimetals, every crystal of over 24 atoms, and those with Pr, Nd or a noble gas.", "properties": {"valence offset": {"bar": "missed, with a mean error in a change of 0.92 eV, against a bar of 0.35 and 1.76 for predicting no change", "least_change_taken_as_resolved": "0.95 eV"}, "conduction offset": {"bar": "missed, with a mean error in a change of 0.70 eV, against a bar of 0.35 and 1.42 for predicting no change", "least_change_taken_as_resolved": "0.95 eV"}}}, "known_limit": "Our DFT code often warns that a k-mesh, which is shifted off Γ, lacks the crystal's symmetry. For 107 bulk crystals with that warning, the HSE06 gaps were within 0.1 eV of VASP's. Its effect on the slabs is untested.", "warnings": ["Under this face, AlGaN₂'s ordered cell has planes with unlike shares of Ga and Al, where a random alloy's are alike. So its bare levels and the values belong to this ordering and ending, and needn't be the alloy's.", "AlGaN₂ is a small ordered cell, which stands for a crystal whose mixed atoms are usually disordered. Its gap and band edges may differ from a random one's by a few tenths of an eV.", "Nothing tests how far the two crystals would react in time, or whether this interface could be grown. Other faces, endings or oxygen contents can give very different values."], "caution": "Some of these results are doubtful; see the notes after them.", "substrate": {"formula": "AlGaN2", "space_group": "Pmc2_1", "lattice_lengths_A": [3.141, 5.435, 5.088], "face": "(010)", "cells_in_the_ending": 1, "outer_planes_before_relaxing": "GaN, AlN at 0.9 Å, AlN at 2.7 Å", "on_the_relaxed_bare_face": "each element's outermost atom lies at a depth of 0.0 Å for N, 0.2 Å for Ga and 0.8 Å for Al", "hse06_gap_eV": 4.39, "r2scan_rvv10_gap_without_spin_orbit_coupling_eV": 3.55, "spin_orbit_coupling_included": true, "bare_ionisation_energy_eV": 6.84, "bare_electron_affinity_eV": 2.45}, "film": {"formula": "SrO2", "space_group": "I4/mmm", "lattice_lengths_A": [3.532, 3.532, 6.64], "face": "(001)", "cells_in_the_ending": 1, "outer_planes_before_relaxing": "O, Sr at 0.7 Å, O at 1.5 Å", "on_the_relaxed_bare_face": "each element's outermost atom lies at a depth of 0.0 Å for O and 0.8 Å for Sr", "note": "The lattice lengths are the unstrained crystal's, and the bare levels the strained film's.", "hse06_gap_eV": 4.7, "r2scan_rvv10_gap_without_spin_orbit_coupling_eV": 3.46, "spin_orbit_coupling_included": true, "bare_ionisation_energy_eV": 6.0, "bare_electron_affinity_eV": 1.29}, "fit": "6 cells of SrO₂(001) on 5 of AlGaN₂(010), with [110] along [001], in 79.9 Å² and 268 atoms; the film is strained by +4.8% and +1.9% in the plane and −1.5% along its normal", "values": {"valence_offset_eV": -0.85, "conduction_offset_eV": -0.53, "work_of_separation_J_per_m2": 0.94, "shortest_distance_across_A": 1.99, "interface_dipole_eV": -1.69, "alignment": "staggered (type II), with the lower conduction edge in SrO₂ and the higher valence edge in AlGaN₂"}, "standard_errors": {}, "definitions": {"valence_offset_eV": "The film's valence edge less the substrate's.", "conduction_offset_eV": "The film's conduction edge less the substrate's.", "work_of_separation_J_per_m2": "The energy to part the interface into two relaxed slabs, with the film still strained.", "shortest_distance_across_A": "The shortest distance between an atom of the substrate and one of the film.", "interface_dipole_eV": "How far joining raises the film's levels against the substrate's, from where a common vacuum level puts them."}, "search": ["the learned potential PET-MAD, with D3's dispersion, relaxed 32 placings, and has a work of separation of 0.90 J/m² for this one", "AlGaN₂ ends, before relaxing and in one cell of its face, in GaN, AlN at 0.9 Å, AlN at 2.7 Å", "SrO₂ ends, before relaxing and in one cell of its face, in O, Sr at 0.7 Å, O at 1.5 Å", "AlGaN₂'s indices are on its ordered cell's axes, and its (010) is the (10-10) face of its parent wurtzite"], "other_endings": [], "bonding": "shortest distance across 1.99 Å (O–Ga, the film's atom first); contacts within 1.17 times their covalent radii and 0.7 Å of both atoms' shortest: O–Ga 5.0 per nm² at 1.99–2.14 Å, Sr–N 5.0 per nm² at 2.55–2.66 Å, Sr–Al 1.3 per nm² at 3.10 Å", "structure": {"cell_A": [[0.0, 5.088, 0.0], [-15.707, 0.0, 0.0], [0.0, 0.0, 53.76]], "symbols": "Ga N Al N N Al N Ga Ga N Al N N Al N Ga Ga N Al N N Al N Ga Ga N Al N N Al N Ga Ga N Al N N Al N Ga Ga N Al N N Al N Ga Ga N Al N N Al N Ga Ga N Al N N Al N Ga Ga N Al N N Al N Ga Ga N Al N N Al N Ga Ga N Al N N Al N Ga Ga N Al N N Al N Ga Ga N Al N N Al N Ga Ga N Al N N Al N Ga Ga N Al N N Al N Ga Ga N Al N N Al N Ga Ga N Al N N Al N Ga Ga N Al N N Al N Ga Ga N Al N N Al N Ga Ga N Al N N Al N Ga O Sr O O Sr O O Sr O O Sr O O Sr O O Sr O O Sr O O Sr O O Sr O O Sr O O Sr O O Sr O O Sr O O Sr O O Sr O O Sr O O Sr O O Sr O O Sr O O Sr O O Sr O O Sr O O Sr O O Sr O O Sr O O Sr O O Sr O O Sr O O Sr O O Sr O O Sr O O Sr O O Sr O O Sr O O Sr O O Sr O", "substrate_atoms": 160, "positions_from_the_learned_potential_A": [[-12.57, 0.17, 7.0], [-12.57, 1.96, 6.78], [-10.99, 2.53, 7.55], [-10.99, 4.42, 7.65], [-11.0, 1.89, 9.39], [-11.0, 0.01, 9.47], [-12.57, 4.5, 10.3], [-12.57, 2.53, 10.31], [-12.57, 0.0, 12.15], [-12.57, 1.96, 12.18], [-11.0, 2.54, 13.06], [-11.0, 4.43, 13.09], [-11.0, 1.89, 14.82], [-11.0, 0.0, 14.86], [-12.57, 4.51, 15.73], [-12.57, 2.55, 15.76], [-12.57, 0.0, 17.59], [-12.57, 1.96, 17.62], [-11.0, 2.54, 18.49], [-11.0, 4.43, 18.53], [-11.0, 1.89, 20.26], [-11.0, 0.0, 20.29], [-12.57, 4.51, 21.17], [-12.57, 2.55, 21.19], [-12.59, 5.08, 23.02], [-12.58, 1.96, 23.05], [-10.99, 2.55, 23.85], [-10.99, 4.43, 23.87], [-10.99, 1.87, 25.6], [-10.99, 5.07, 25.64], [-12.5, 4.51, 26.54], [-12.49, 2.64, 26.49], [-9.42, 0.17, 7.0], [-9.42, 1.96, 6.78], [-7.85, 2.53, 7.55], [-7.85, 4.42, 7.65], [-7.85, 1.89, 9.39], [-7.85, 0.01, 9.47], [-9.42, 4.5, 10.3], [-9.42, 2.53, 10.31], [-9.42, 0.0, 12.15], [-9.42, 1.96, 12.18], [-7.85, 2.54, 13.06], [-7.85, 4.43, 13.09], [-7.85, 1.89, 14.82], [-7.85, 0.0, 14.86], [-9.42, 4.51, 15.73], [-9.42, 2.55, 15.76], [-9.42, 0.0, 17.59], [-9.42, 1.96, 17.62], [-7.85, 2.54, 18.49], [-7.85, 4.43, 18.53], [-7.85, 1.89, 20.26], [-7.85, 0.0, 20.29], [-9.42, 4.51, 21.17], [-9.42, 2.55, 21.19], [-9.4, 5.08, 23.01], [-9.4, 1.95, 23.04], [-7.86, 2.56, 23.93], [-7.86, 4.45, 23.98], [-7.87, 1.9, 25.77], [-7.88, 5.08, 25.82], [-9.48, 4.52, 26.55], [-9.49, 2.66, 26.46], [-6.28, 0.17, 7.0], [-6.28, 1.96, 6.78], [-4.71, 2.53, 7.55], [-4.71, 4.42, 7.65], [-4.71, 1.89, 9.39], [-4.71, 0.01, 9.47], [-6.28, 4.5, 10.3], [-6.28, 2.53, 10.31], [-6.28, 0.0, 12.15], [-6.28, 1.96, 12.18], [-4.71, 2.54, 13.06], [-4.71, 4.43, 13.09], [-4.71, 1.89, 14.82], [-4.71, 0.0, 14.86], [-6.28, 4.51, 15.73], [-6.28, 2.55, 15.76], [-6.28, 0.0, 17.59], [-6.28, 1.96, 17.62], [-4.71, 2.54, 18.49], [-4.71, 4.43, 18.53], [-4.71, 1.89, 20.26], [-4.71, 0.0, 20.29], [-6.28, 4.51, 21.17], [-6.28, 2.55, 21.19], [-6.29, 5.07, 23.03], [-6.3, 1.95, 23.06], [-4.73, 2.55, 23.88], [-4.71, 4.44, 23.94], [-4.72, 1.88, 25.69], [-4.72, 5.08, 25.74], [-6.27, 4.52, 26.59], [-6.28, 2.65, 26.54], [-3.14, 0.17, 7.0], [-3.14, 1.96, 6.78], [-1.57, 2.53, 7.55], [-1.57, 4.42, 7.65], [-1.57, 1.89, 9.39], [-1.57, 0.01, 9.47], [-3.14, 4.5, 10.3], [-3.14, 2.53, 10.31], [-3.14, 0.0, 12.15], [-3.14, 1.96, 12.18], [-1.57, 2.54, 13.06], [-1.57, 4.43, 13.09], [-1.57, 1.89, 14.82], [-1.57, 0.0, 14.86], [-3.14, 4.51, 15.73], [-3.14, 2.55, 15.76], [-3.14, 0.0, 17.59], [-3.14, 1.96, 17.62], [-1.57, 2.54, 18.49], [-1.57, 4.43, 18.53], [-1.57, 1.89, 20.26], [-1.57, 0.0, 20.29], [-3.14, 4.51, 21.17], [-3.14, 2.55, 21.19], [-3.14, 5.08, 23.02], [-3.14, 1.96, 23.06], [-1.55, 2.55, 23.86], [-1.56, 4.43, 23.94], [-1.56, 1.89, 25.65], [-1.56, 5.08, 25.74], [-3.14, 4.51, 26.52], [-3.14, 2.7, 26.27], [-0.0, 0.17, 7.0], [-15.71, 1.96, 6.78], [-14.14, 2.53, 7.55], [-14.14, 4.42, 7.65], [-14.14, 1.89, 9.39], [-14.14, 0.01, 9.47], [-0.0, 4.5, 10.3], [-0.0, 2.53, 10.31], [0.0, 0.0, 12.15], [0.0, 1.96, 12.18], [-14.14, 2.54, 13.06], [-14.14, 4.43, 13.09], [-14.14, 1.89, 14.82], [-14.14, 0.0, 14.86], [0.0, 4.51, 15.73], [0.0, 2.55, 15.76], [0.0, 0.0, 17.59], [0.0, 1.96, 17.62], [-14.14, 2.54, 18.49], [-14.14, 4.43, 18.53], [-14.14, 1.89, 20.26], [-14.14, 0.0, 20.29], [0.0, 4.51, 21.17], [0.0, 2.55, 21.19], [-15.68, 5.08, 23.03], [-15.68, 1.96, 23.06], [-14.12, 2.56, 23.95], [-14.13, 4.45, 24.0], [-14.13, 1.91, 25.8], [-14.12, 5.08, 25.85], [-0.01, 4.51, 26.6], [-0.04, 2.65, 26.55], [-3.06, 2.26, 46.98], [-3.03, 4.81, 46.18], [-3.02, 2.27, 45.47], [-3.19, 4.82, 43.68], [-3.01, 2.27, 42.95], [-2.86, 4.8, 42.22], [-2.86, 2.26, 40.45], [-2.86, 4.81, 39.7], [-2.86, 2.26, 38.95], [-2.86, 4.8, 37.18], [-2.86, 2.26, 36.43], [-2.86, 4.8, 35.68], [-2.86, 2.26, 33.91], [-2.89, 4.81, 33.14], [-3.0, 2.27, 32.43], [-2.53, 4.84, 30.72], [-2.98, 2.28, 30.0], [-3.25, 4.82, 29.41], [-8.3, 2.26, 46.98], [-8.27, 4.81, 46.18], [-8.26, 2.27, 45.47], [-8.42, 4.82, 43.68], [-8.25, 2.27, 42.95], [-8.09, 4.8, 42.22], [-8.09, 2.26, 40.45], [-8.09, 4.81, 39.7], [-8.09, 2.26, 38.95], [-8.09, 4.8, 37.18], [-8.09, 2.26, 36.43], [-8.09, 4.8, 35.68], [-8.09, 2.26, 33.91], [-8.12, 4.8, 33.12], [-8.3, 2.26, 32.44], [-7.73, 4.81, 30.68], [-8.31, 2.23, 30.01], [-8.54, 4.76, 29.42], [-5.68, 4.8, 46.98], [-5.65, 2.26, 46.18], [-5.64, 4.81, 45.47], [-5.81, 2.28, 43.68], [-5.63, 4.81, 42.95], [-5.48, 2.26, 42.22], [-5.48, 4.8, 40.45], [-5.48, 2.26, 39.7], [-5.48, 4.8, 38.95], [-5.48, 2.26, 37.18], [-5.48, 4.81, 36.43], [-5.48, 2.26, 35.68], [-5.48, 4.8, 33.91], [-5.5, 2.26, 33.28], [-5.5, 4.79, 32.39], [-5.53, 2.3, 29.6], [-5.83, 4.81, 29.12], [-6.48, 2.07, 28.47], [-13.54, 2.26, 46.98], [-13.51, 4.81, 46.18], [-13.49, 2.27, 45.47], [-13.66, 4.82, 43.68], [-13.48, 2.27, 42.95], [-13.33, 4.8, 42.22], [-13.33, 2.26, 40.45], [-13.33, 4.81, 39.7], [-13.33, 2.26, 38.95], [-13.33, 4.8, 37.18], [-13.33, 2.26, 36.43], [-13.33, 4.8, 35.68], [-13.33, 2.26, 33.91], [-13.32, 4.8, 33.09], [-13.43, 2.25, 32.42], [-12.84, 4.78, 30.56], [-13.65, 2.23, 30.05], [-13.93, 4.79, 29.54], [-10.92, 4.8, 46.98], [-10.89, 2.26, 46.18], [-10.88, 4.81, 45.47], [-11.04, 2.28, 43.68], [-10.86, 4.81, 42.95], [-10.71, 2.26, 42.22], [-10.71, 4.8, 40.45], [-10.71, 2.26, 39.7], [-10.71, 4.8, 38.95], [-10.71, 2.26, 37.18], [-10.71, 4.81, 36.43], [-10.71, 2.26, 35.68], [-10.71, 4.8, 33.91], [-10.73, 2.26, 33.33], [-10.71, 4.79, 32.39], [-10.34, 2.26, 28.47], [-11.06, 4.79, 28.73], [-11.86, 2.15, 28.37], [-0.45, 4.8, 46.98], [-0.42, 2.26, 46.18], [-0.41, 4.81, 45.47], [-0.57, 2.28, 43.68], [-0.39, 4.81, 42.95], [-0.24, 2.26, 42.22], [-0.24, 4.8, 40.45], [-0.24, 2.26, 39.7], [-0.24, 4.8, 38.95], [-0.24, 2.26, 37.18], [-0.24, 4.81, 36.43], [-0.24, 2.26, 35.68], [-0.24, 4.8, 33.91], [-0.28, 2.26, 33.28], [-0.14, 4.78, 32.4], [-0.42, 2.29, 29.82], [-0.64, 4.81, 29.11], [-0.94, 2.17, 28.39]], "relaxed_positions_A": [[-12.57, 0.17, 7.0], [-12.57, 1.96, 6.78], [-10.99, 2.53, 7.55], [-10.99, 4.42, 7.65], [-11.0, 1.89, 9.39], [-11.0, 0.01, 9.47], [-12.57, 4.5, 10.3], [-12.57, 2.53, 10.31], [-12.57, 0.0, 12.15], [-12.57, 1.96, 12.18], [-11.0, 2.54, 13.06], [-11.0, 4.43, 13.09], [-11.0, 1.89, 14.82], [-11.0, 0.0, 14.86], [-12.57, 4.51, 15.73], [-12.57, 2.55, 15.76], [-12.57, 0.0, 17.59], [-12.57, 1.96, 17.62], [-11.0, 2.54, 18.49], [-11.0, 4.43, 18.53], [-11.0, 1.89, 20.26], [-11.0, 0.0, 20.29], [-12.57, 4.51, 21.17], [-12.57, 2.55, 21.19], [-12.59, 5.08, 23.02], [-12.59, 1.96, 23.05], [-11.0, 2.55, 23.85], [-11.0, 4.43, 23.88], [-11.0, 1.87, 25.6], [-11.0, 5.07, 25.64], [-12.51, 4.51, 26.57], [-12.49, 2.64, 26.48], [-9.42, 0.17, 7.0], [-9.42, 1.96, 6.78], [-7.85, 2.53, 7.55], [-7.85, 4.42, 7.65], [-7.85, 1.89, 9.39], [-7.85, 0.01, 9.47], [-9.42, 4.5, 10.3], [-9.42, 2.53, 10.31], [-9.42, 0.0, 12.15], [-9.42, 1.96, 12.18], [-7.85, 2.54, 13.06], [-7.85, 4.43, 13.09], [-7.85, 1.89, 14.82], [-7.85, 0.0, 14.86], [-9.42, 4.51, 15.73], [-9.42, 2.55, 15.76], [-9.42, 0.0, 17.59], [-9.42, 1.96, 17.62], [-7.85, 2.54, 18.49], [-7.85, 4.43, 18.53], [-7.85, 1.89, 20.26], [-7.85, 0.0, 20.29], [-9.42, 4.51, 21.17], [-9.42, 2.55, 21.19], [-9.41, 5.08, 23.02], [-9.41, 1.96, 23.04], [-7.87, 2.55, 23.94], [-7.86, 4.44, 23.99], [-7.88, 1.89, 25.77], [-7.88, 5.06, 25.83], [-9.49, 4.5, 26.56], [-9.51, 2.64, 26.49], [-6.28, 0.17, 7.0], [-6.28, 1.96, 6.78], [-4.71, 2.53, 7.55], [-4.71, 4.42, 7.65], [-4.71, 1.89, 9.39], [-4.71, 0.01, 9.47], [-6.28, 4.5, 10.3], [-6.28, 2.53, 10.31], [-6.28, 0.0, 12.15], [-6.28, 1.96, 12.18], [-4.71, 2.54, 13.06], [-4.71, 4.43, 13.09], [-4.71, 1.89, 14.82], [-4.71, 0.0, 14.86], [-6.28, 4.51, 15.73], [-6.28, 2.55, 15.76], [-6.28, 0.0, 17.59], [-6.28, 1.96, 17.62], [-4.71, 2.54, 18.49], [-4.71, 4.43, 18.53], [-4.71, 1.89, 20.26], [-4.71, 0.0, 20.29], [-6.28, 4.51, 21.17], [-6.28, 2.55, 21.19], [-6.3, 5.08, 23.03], [-6.31, 1.96, 23.06], [-4.74, 2.55, 23.88], [-4.72, 4.43, 23.94], [-4.73, 1.87, 25.69], [-4.73, 5.06, 25.74], [-6.27, 4.5, 26.59], [-6.29, 2.63, 26.54], [-3.14, 0.17, 7.0], [-3.14, 1.96, 6.78], [-1.57, 2.53, 7.55], [-1.57, 4.42, 7.65], [-1.57, 1.89, 9.39], [-1.57, 0.01, 9.47], [-3.14, 4.5, 10.3], [-3.14, 2.53, 10.31], [-3.14, 0.0, 12.15], [-3.14, 1.96, 12.18], [-1.57, 2.54, 13.06], [-1.57, 4.43, 13.09], [-1.57, 1.89, 14.82], [-1.57, 0.0, 14.86], [-3.14, 4.51, 15.73], [-3.14, 2.55, 15.76], [-3.14, 0.0, 17.59], [-3.14, 1.96, 17.62], [-1.57, 2.54, 18.49], [-1.57, 4.43, 18.53], [-1.57, 1.89, 20.26], [-1.57, 0.0, 20.29], [-3.14, 4.51, 21.17], [-3.14, 2.55, 21.19], [-3.14, 5.08, 23.03], [-3.15, 1.96, 23.05], [-1.56, 2.55, 23.87], [-1.57, 4.43, 23.95], [-1.57, 1.87, 25.67], [-1.56, 5.07, 25.76], [-3.15, 4.49, 26.54], [-3.14, 2.69, 26.29], [-0.0, 0.17, 7.0], [-15.71, 1.96, 6.78], [-14.14, 2.53, 7.55], [-14.14, 4.42, 7.65], [-14.14, 1.89, 9.39], [-14.14, 0.01, 9.47], [-0.0, 4.5, 10.3], [-0.0, 2.53, 10.31], [0.0, 0.0, 12.15], [0.0, 1.96, 12.18], [-14.14, 2.54, 13.06], [-14.14, 4.43, 13.09], [-14.14, 1.89, 14.82], [-14.14, 0.0, 14.86], [0.0, 4.51, 15.73], [0.0, 2.55, 15.76], [0.0, 0.0, 17.59], [0.0, 1.96, 17.62], [-14.14, 2.54, 18.49], [-14.14, 4.43, 18.53], [-14.14, 1.89, 20.26], [-14.14, 0.0, 20.29], [0.0, 4.51, 21.17], [0.0, 2.55, 21.19], [-15.69, 5.08, 23.04], [-15.69, 1.96, 23.06], [-14.14, 2.56, 23.96], [-14.14, 4.45, 24.0], [-14.14, 1.89, 25.81], [-14.12, 5.07, 25.84], [-0.01, 4.51, 26.62], [-0.05, 2.64, 26.56], [-3.05, 2.26, 46.96], [-3.02, 4.81, 46.17], [-3.01, 2.27, 45.46], [-3.18, 4.82, 43.67], [-3.0, 2.27, 42.94], [-2.85, 4.81, 42.21], [-2.85, 2.26, 40.44], [-2.85, 4.81, 39.69], [-2.85, 2.26, 38.94], [-2.85, 4.81, 37.17], [-2.85, 2.26, 36.42], [-2.85, 4.81, 35.67], [-2.85, 2.26, 33.9], [-2.9, 4.81, 33.11], [-3.06, 2.29, 32.43], [-2.5, 4.85, 30.74], [-2.94, 2.27, 30.0], [-3.17, 4.81, 29.4], [-8.29, 2.26, 46.96], [-8.26, 4.81, 46.17], [-8.25, 2.27, 45.46], [-8.41, 4.82, 43.67], [-8.23, 2.27, 42.94], [-8.08, 4.81, 42.21], [-8.08, 2.26, 40.44], [-8.08, 4.81, 39.69], [-8.08, 2.26, 38.94], [-8.08, 4.81, 37.17], [-8.08, 2.26, 36.42], [-8.08, 4.81, 35.67], [-8.08, 2.26, 33.9], [-8.11, 4.81, 33.08], [-8.31, 2.26, 32.43], [-7.6, 4.81, 30.68], [-8.24, 2.24, 30.01], [-8.61, 4.77, 29.58], [-5.67, 4.81, 46.96], [-5.64, 2.27, 46.17], [-5.63, 4.82, 45.46], [-5.79, 2.28, 43.67], [-5.62, 4.81, 42.94], [-5.46, 2.26, 42.21], [-5.46, 4.81, 40.44], [-5.46, 2.26, 39.69], [-5.46, 4.81, 38.94], [-5.46, 2.26, 37.17], [-5.46, 4.81, 36.42], [-5.46, 2.26, 35.67], [-5.46, 4.81, 33.9], [-5.52, 2.27, 33.24], [-5.49, 4.82, 32.4], [-5.44, 2.3, 29.53], [-5.73, 4.82, 29.06], [-6.44, 2.07, 28.44], [-13.52, 2.26, 46.96], [-13.49, 4.81, 46.17], [-13.48, 2.27, 45.46], [-13.65, 4.82, 43.67], [-13.47, 2.27, 42.94], [-13.32, 4.81, 42.21], [-13.32, 2.26, 40.44], [-13.32, 4.81, 39.69], [-13.32, 2.26, 38.94], [-13.32, 4.81, 37.17], [-13.32, 2.26, 36.42], [-13.32, 4.81, 35.67], [-13.32, 2.26, 33.9], [-13.3, 4.81, 33.05], [-13.41, 2.26, 32.42], [-12.77, 4.8, 30.59], [-13.59, 2.26, 30.04], [-13.93, 4.81, 29.67], [-10.9, 4.81, 46.96], [-10.88, 2.27, 46.17], [-10.86, 4.82, 45.46], [-11.03, 2.28, 43.67], [-10.85, 4.81, 42.94], [-10.7, 2.26, 42.21], [-10.7, 4.81, 40.44], [-10.7, 2.26, 39.69], [-10.7, 4.81, 38.94], [-10.7, 2.26, 37.17], [-10.7, 4.81, 36.42], [-10.7, 2.26, 35.67], [-10.7, 4.81, 33.9], [-10.74, 2.26, 33.3], [-10.67, 4.81, 32.4], [-10.27, 2.22, 28.44], [-11.01, 4.8, 28.73], [-11.76, 2.21, 28.41], [-0.43, 4.81, 46.96], [-0.4, 2.27, 46.17], [-0.39, 4.82, 45.46], [-0.56, 2.28, 43.67], [-0.38, 4.81, 42.94], [-0.23, 2.26, 42.21], [-0.23, 4.81, 40.44], [-0.23, 2.26, 39.69], [-0.23, 4.81, 38.94], [-0.23, 2.26, 37.17], [-0.23, 4.81, 36.42], [-0.23, 2.26, 35.67], [-0.23, 4.81, 33.9], [-0.27, 2.26, 33.25], [-0.1, 4.8, 32.4], [-0.36, 2.3, 29.79], [-0.6, 4.82, 29.11], [-0.93, 2.17, 28.39]], "largest_force_eV_per_A": 0.076}, "notes_on_the_results": {"warnings": ["In the slab of SrO₂, the elements' potentials have shifted from the bulk's by amounts that differ by 0.32 eV, and their mean places its edges.", "The joined cell has rearranged, moving an atom of O in SrO₂ by 2.2 Å, and another search could end elsewhere."]}, "run_times": ["structure search with the learned potential PET-MAD and D3 (268 atoms): 776 s on 16 vCPUs (AMD EPYC).", "r²SCAN+rVV10 potentials and edges of a bulk crystal in our DFT code, 2 runs (3 to 8 atoms): 5 to 7 s each on 16 vCPUs (AMD EPYC, Intel Xeon).", "HSE06 band edges of a bulk crystal in our DFT code, 2 runs (3 to 8 atoms): 7 to 8 s each on 16 vCPUs (AMD EPYC, Intel Xeon).", "r²SCAN+rVV10 relaxation of a slab in our DFT code, 3 runs (108 to 268 atoms): 265 to 1,177 s each on 16 vCPUs (AMD EPYC).", "r²SCAN+rVV10 single point of a slab in our DFT code, 3 runs (108 to 268 atoms): 61 to 654 s each on 16 vCPUs (AMD EPYC)."]}